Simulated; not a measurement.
{"title": "Sb (adatom) + Si (top layer) → Sb (top layer) + Si (adatom), on Si(001)-2×1, strained by −3.0% in its plane", "sort": "incorporation of an adatom", "process": "epitaxy on Si from the vapour, or its doping, pretreatment or contamination", "equation": "Sb (adatom) + Si (top layer) → Sb (top layer) + Si (adatom)", "surface": "Si(001)-2×1, strained by −3.0% in its plane: rows of dimers, eight to a cell. It is clean.", "series": [{"series": "incorporation of an adatom, as the dopant changes (crystal: Si; face: (001)-2×1; cover: none; strain: strained by −3.0% in its plane)", "what_changes": "the dopant", "here": "Sb"}, {"series": "incorporation of an adatom, as the strain changes (dopant: Sb; crystal: Si; face: (001)-2×1; cover: none)", "what_changes": "the strain", "here": "strained by −3.0% in its plane"}], "method": {"slab": "The slab has 7 atomic layers, and was built, before its strain, at the bulk's r²SCAN+rVV10 lattice constants. Its lowest two layers are held, as is the underside's ending of H. The top's reconstruction and cover were chosen, and weren't tested against others. For this record DFT relaxed all but the 64 held atoms of the slab's 145 (Si₁₁₂SbH₃₂), in a periodic cell of 14.91 by 14.91 Å at 90° (2.22 nm²) that is 25 Å high. Any DFT that went into making the slab beforehand, as for its lattice constants, was done in our DFT code, another plane-wave PAW code.", "dft": "Plane-wave PAW DFT in VASP 6.6.1, with a cutoff of 500 eV, the single k-point (0.25, 0.25), Gaussian smearing of 0.02 eV and a dipole correction. The PAW datasets are VASP's H_GW, Sb_GW and Si, whose projectors are applied in real space on slabs. Structures were converged on r²SCAN+rVV10's own forces, to 0.03 eV/Å unless a doubt says otherwise, by our optimiser, in which a learned potential only chooses the next point. Each energy is then a single point from a fresh start, with its total moment held at a whole number. Where a closed shell on a slab had orbitals that polarise easily, or a narrow gap, a start with opposed moments was tried too, and a triplet if that won, if the gap was narrow or, in r²SCAN+rVV10, if one atom had filled and empty levels close together. A molecule with a small gap was tried at other total moments. Other methods began from r²SCAN+rVV10's moments, and on a slab kept an open shell's total. The lowest state is given, and that search can miss a lower one. The values in HSE06-D3(BJ), rev-vdW-DF2 and RPBE are such single points on r²SCAN+rVV10's structures, and not those methods' own minima or saddles. RPBE has no dispersion term, so can put a state that dispersion binds, as it does a large adsorbed molecule, far too high. Short launches in RPBE start each run, seed its spins, and print the charges of r²SCAN+rVV10's orbitals, which they then hold still. Their energies and forces, of which VASP can warn, aren't used.", "search": "Where a state's sites or forms were searched, that was done with the potential PET-MAD (PET-MAD-S 1.6, learned from r²SCAN without spin), with D3(BJ) added. DFT relaxed the lowest few, and its lowest is given, passing over any that were seen to have split or swapped atoms. A lower form may exist."}, "known_errors": ["This sort of energy hasn't been checked against measurements. These checks, and any counts of repeated searches, are from calculations in our DFT code, another code. On our DFT code's structures for 81 cases, VASP's barriers and energies differed from that code's by a mean 0.016 eV in r²SCAN+rVV10 (1.4% of their mean size), by 0.009 eV or less in HSE06-D3(BJ) and RPBE (under 1%), and by 0.031 eV in rev-vdW-DF2 (3%). In the 38 quickest of 64 cases that were repeated whole, r²SCAN+rVV10's values differed by a median 0.013 eV (1%). But three of those searches ended with another path or site, and had values up to fourfold, or 1.5 eV, apart.", "In our DFT code, a finer k-mesh moved barriers and reaction energies by under 0.01 eV on average (under 1%), and by 0.17 eV at most.", "Energies are electronic ones, extrapolated to no smearing, with no zero-point, thermal or entropy terms and no spin–orbit coupling. They hold for this slab and coverage, and the slab's size wasn't varied for this case."], "values": [{"quantity": "incorporation energy", "definition": "The change in energy as an adatom of Sb and one Si atom of the top layer swap roles, which is negative where that is favoured. Each adatom is in the lowest place that was found near the site, other than those in which it enters the lattice, which can be lower. No path between the two was calculated.", "eV": {"r²SCAN+rVV10": -0.33, "HSE06-D3(BJ)": -0.33, "rev-vdW-DF2": -0.27, "RPBE": -0.25}, "agreement": "The slab's 3 methods with dispersion agree on the sign, and span 0.06 eV, or 18% of r²SCAN+rVV10's value. RPBE, without dispersion, has the same sign as r²SCAN+rVV10."}], "notes": ["HSE06-D3(BJ)'s exact exchange is on VASP's coarser grid (PRECFOCK = Fast). "], "states": {"about": "All of these are r²SCAN+rVV10's, unless a key names another method. An atom's number is its place in the cell, and a bonded neighbour is any atom within about 1.3 times the sum of the covalent radii, which at a saddle can be a mere contact. An atom's moment is that within its Voronoi cell. A slab's gap and edges are those of the whole thin slab at its k-points, surface states and underside included, so they aren't the material's own. Those points omit Γ, so they can overstate even the slab's gap, and serve only to compare states. The dipole is the whole cell's, and is positive where its positive end is on top. Bader's charges are left out where their basins were doubtful, and on a slab with covalent bonds between like atoms, where their signs can mislead. Hirshfeld's are on another scale, and are usually several times smaller. ", "each": [{"state": "Sb as an adatom", "formula": "Si₁₁₂SbH₃₂", "forms_relaxed_by_dft": 7, "bonded_neighbours_Å": {"Sb145": "Si12 2.59, Si8 2.61, Si24 2.63", "Si11": "Si27 2.31, Si23 2.32, Si12 2.35"}, "hirshfeld_charges_e": {"Sb145": 0.12, "Si11": 0.02}, "moments_muB": {"cell": 1.0, "Si11": 0.63}, "gap_eV": {"r²SCAN+rVV10": 0.71, "HSE06-D3(BJ)": 1.06}, "band_edges_from_the_vacuum_eV": {"r²SCAN+rVV10": {"highest_filled": -5.21, "lowest_empty": -4.5}, "HSE06-D3(BJ)": {"highest_filled": -5.36, "lowest_empty": -4.3}}, "dipole_e_Å": -0.16, "positions_Å": "Si8 10.20 3.80 15.07; Si11 7.99 7.44 15.08; Si12 10.33 7.39 15.11; Si23 7.46 5.46 14.00; Si24 11.14 5.61 13.72; Si27 7.53 9.41 13.97; Sb145 11.72 5.54 16.29"}, {"state": "Sb in the top layer, and the Si atom that it displaced as an adatom nearby", "formula": "Si₁₁₂SbH₃₂", "forms_relaxed_by_dft": 8, "bonded_neighbours_Å": {"Si145": "Si16 2.35, Si12 2.35, Si28 2.42", "Sb11": "Si23 2.58, Si27 2.58, Si12 2.66"}, "hirshfeld_charges_e": {"Si145": -0.01, "Sb11": 0.07}, "moments_muB": {"cell": 1.0, "Si15": 0.64}, "gap_eV": {"r²SCAN+rVV10": 0.78, "HSE06-D3(BJ)": 1.14}, "band_edges_from_the_vacuum_eV": {"r²SCAN+rVV10": {"highest_filled": -5.27, "lowest_empty": -4.49}, "HSE06-D3(BJ)": {"highest_filled": -5.41, "lowest_empty": -4.28}}, "dipole_e_Å": -0.19, "positions_Å": "Sb11 7.89 7.45 15.66; Si12 10.51 7.59 15.24; Si16 10.41 11.04 15.25; Si23 7.54 5.61 13.89; Si27 7.47 9.30 13.91; Si28 11.15 9.32 13.73; Si145 11.84 9.35 16.05"}]}, "run_times": ["relaxations with the learned potential PET-MAD and D3(BJ), 2 runs (145 atoms): 148 to 348 s each on 8 vCPUs (Intel Xeon).", "r²SCAN+rVV10 relaxation in VASP, with the learned potential PET-MAD choosing the steps, 15 runs (145 atoms): 860 to 5,380 s each on 32 vCPUs (AMD EPYC, Intel Xeon).", "r²SCAN+rVV10 single point in VASP, after a rough start in RPBE, 15 runs (145 atoms): 668 to 3,032 s each on 32 vCPUs (AMD EPYC, Intel Xeon).", "rev-vdW-DF2 single point in VASP, after a rough start in RPBE, 2 runs (145 atoms): 866 to 1,260 s each on 16 vCPUs (AMD EPYC).", "RPBE single point in VASP, after a rough start in RPBE, 2 runs (145 atoms): 515 to 575 s each on 16 vCPUs (AMD EPYC, Intel Xeon).", "HSE06-D3(BJ) single point in VASP, after a rough start in RPBE, 2 runs (145 atoms): 1,803 to 2,130 s each on 32 vCPUs (AMD EPYC)."]}